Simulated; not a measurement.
{"series": "Local modes of P on a site of N paired with another defect, in wurtzite GaN", "what_changes": "the partner, with the pair's charge", "about": "These values are gathered from the members' own records, and the series may have further members that aren't given here. A pair of members is compared in the methods that have both. The methods disagree on it if two put it in opposite orders, each by more than any stated margin, and it's otherwise too close to tell if one is within that margin. Signs are counted likewise. A percentage is null where the mean size is within the margin. Agreement between methods doesn't show that they're right.", "quantities": [{"quantity": "the harmonic wavenumber of the highest local vibrational mode of the defect's light atoms and their neighbours, in cm⁻¹", "methods_and_checks": ["Plane-wave PAW DFT in VASP, by finite displacements, in cells of 64 to 224 sites. Each method relaxes the defect itself, on one fixed lattice. A mode counts as local only outside the host's phonon bands, so a defect with none may still vibrate faster than one whose mode lies in a gap between them. Another method's value is for the mode that is highest in r²SCAN, though it may not be that method's own highest. It's r²SCAN's value times their ratio, which may be from a smaller cell or fewer k-points. A small v is a vacancy. For modes of heavier atoms, r²SCAN passed a check against 45 measured lines in semiconductors, with none in an oxide. It found no mode for one. Its harmonic values of the rest were 2.0% off on average and 9% at worst, and its changes between defects in one host were 8% off, with the right sign in 269 of the 270 that were over 3%. HSE06 was about 2% off, and PBEsol and RPBE 3 to 4% too low."], "members": [{"member": "P_N–v_Ga(-3)", "note": "In r²SCAN it lies in the gap between the host's phonon bands, from 342 to 538 cm⁻¹. The light atom with the largest share is P (72%), which is nearest to Ga at 2.23 Å and Ga at 2.23 Å.", "r²SCAN": 433.0, "HSE06": 430.0, "PBEsol": 409.0, "RPBE": 415.0}, {"member": "P_N–v_N(+1)", "note": "In r²SCAN it lies in the gap between the host's phonon bands, from 342 to 538 cm⁻¹. The light atom with the largest share is P (72%), which is nearest to Ga at 2.20 Å and Ga at 2.21 Å.", "r²SCAN": 476.0, "HSE06": 475.0, "PBEsol": 462.0, "RPBE": 469.0}, {"member": "P_N–v_N(+3)", "note": "In r²SCAN it lies in the gap between the host's phonon bands, from 342 to 538 cm⁻¹. The light atom with the largest share is P (45%), which is nearest to Ga at 2.18 Å and Ga at 2.20 Å.", "r²SCAN": 513.0, "HSE06": 510.0, "PBEsol": 496.0, "RPBE": 502.0}, {"member": "P_N–v_N(-1)", "note": "In r²SCAN it lies in the gap between the host's phonon bands, from 342 to 538 cm⁻¹. The light atom with the largest share is P (73%), which is nearest to Ga at 2.22 Å and Ga at 2.24 Å.", "r²SCAN": 454.0, "HSE06": 453.0, "PBEsol": 440.0, "RPBE": 448.0}, {"member": "P_N–v_N(0)", "note": "In r²SCAN it lies in the gap between the host's phonon bands, from 342 to 538 cm⁻¹. The light atom with the largest share is P (74%), which is nearest to Ga at 2.21 Å and Ga at 2.23 Å.", "r²SCAN": 466.0, "HSE06": 467.0, "PBEsol": 453.0, "RPBE": 460.0}, {"member": "P_N–N_i(+1)", "note": "In r²SCAN it lies 7% above the host's phonon bands. The light atom with the largest share is P (17%), which is nearest to N at 1.74 Å and N at 1.78 Å.", "r²SCAN": 793.0, "HSE06": 810.0, "PBEsol": 766.0, "RPBE": 781.0}, {"member": "F_N–P_N(+2)", "note": "In r²SCAN it lies in the gap between the host's phonon bands, from 342 to 538 cm⁻¹. The light atom with the largest share is P (28%), which is nearest to Ga at 2.18 Å and Ga at 2.20 Å.", "r²SCAN": 518.0, "HSE06": 515.0, "PBEsol": 502.0, "RPBE": 510.0}, {"member": "P_N–F_i(+3)", "note": "In r²SCAN it lies 15% above the host's phonon bands. The light atom with the largest share is P (21%), which is nearest to N at 1.71 Å and N at 1.78 Å. Its form may be metastable in r²SCAN.", "r²SCAN": 854.0, "HSE06": 869.0, "PBEsol": 819.0}, {"member": "P_N–P_N(+2)", "note": "In r²SCAN it lies in the gap between the host's phonon bands, from 342 to 538 cm⁻¹. The light atom with the largest share is P (42%), which is nearest to Ga at 2.25 Å and Ga at 2.25 Å.", "r²SCAN": 480.0, "HSE06": 484.0, "PBEsol": 467.0, "RPBE": 474.0}, {"member": "P_N–P_N(0)", "note": "In r²SCAN it lies in the gap between the host's phonon bands, from 342 to 538 cm⁻¹. The light atom with the largest share is P (56%), which is nearest to Ga at 2.18 Å and Ga at 2.19 Å. It probably has at least one mode outside the host's bands that wasn't calculated, and so isn't listed.", "r²SCAN": 496.0, "HSE06": 493.0, "PBEsol": 480.0, "RPBE": 488.0}, {"member": "P_N–S_N(+1)", "note": "In r²SCAN it lies in the gap between the host's phonon bands, from 342 to 538 cm⁻¹. The light atom with the largest share is P (74%), which is nearest to Ga at 2.18 Å and Ga at 2.20 Å.", "r²SCAN": 498.0, "HSE06": 498.0, "PBEsol": 484.0, "RPBE": 492.0}, {"member": "Ca_Ga–P_N(+1)", "note": "In r²SCAN it lies in the gap between the host's phonon bands, from 342 to 538 cm⁻¹. The light atom with the largest share is P (50%), which is nearest to N at 1.82 Å and Ga at 2.15 Å.", "r²SCAN": 501.0, "HSE06": 498.0, "PBEsol": 481.0, "RPBE": 486.0}, {"member": "Ca_Ga–P_N(0)", "note": "In r²SCAN it lies in the gap between the host's phonon bands, from 342 to 538 cm⁻¹. The light atom with the largest share is P (73%), which is nearest to Ga at 2.21 Å and Ga at 2.21 Å.", "r²SCAN": 463.0, "HSE06": 460.0, "PBEsol": 448.0, "RPBE": 456.0}, {"member": "Mn_Ga–P_N(+1)", "note": "In r²SCAN it lies in the gap between the host's phonon bands, from 342 to 538 cm⁻¹. The light atom with the largest share is P (71%), which is nearest to Mn at 2.18 Å and Ga at 2.24 Å.", "r²SCAN": 458.0, "HSE06": 444.0, "PBEsol": 449.0, "RPBE": 458.0}, {"member": "Mn_Ga–P_N(+2)", "note": "In r²SCAN it lies in the gap between the host's phonon bands, from 342 to 538 cm⁻¹. The light atom with the largest share is P (66%), which is nearest to Mn at 2.14 Å and Ga at 2.26 Å.", "r²SCAN": 461.0, "HSE06": 443.0, "PBEsol": 456.0, "RPBE": 462.0}, {"member": "Mn_Ga–P_N(0)", "note": "In r²SCAN it lies in the gap between the host's phonon bands, from 342 to 538 cm⁻¹. The light atom with the largest share is P (71%), which is nearest to Mn at 2.21 Å and Ga at 2.23 Å.", "r²SCAN": 462.0, "HSE06": 454.0, "PBEsol": 452.0, "RPBE": 463.0}, {"member": "Fe_Ga–P_N(+1)", "note": "In r²SCAN it lies in the gap between the host's phonon bands, from 342 to 538 cm⁻¹. The light atom with the largest share is P (71%), which is nearest to Fe at 2.16 Å and Ga at 2.25 Å.", "r²SCAN": 428.0, "HSE06": 403.0, "PBEsol": 435.0, "RPBE": 440.0}, {"member": "Fe_Ga–P_N(-1)", "note": "In r²SCAN it lies in the gap between the host's phonon bands, from 342 to 538 cm⁻¹. The light atom with the largest share is P (72%), which is nearest to Ga at 2.20 Å and Ga at 2.20 Å.", "r²SCAN": 476.0, "HSE06": 477.0, "PBEsol": 460.0, "RPBE": 469.0}, {"member": "Fe_Ga–P_N(0)", "note": "In r²SCAN it lies in the gap between the host's phonon bands, from 342 to 538 cm⁻¹. The light atom with the largest share is P (74%), which is nearest to Ga at 2.21 Å and Ga at 2.21 Å.", "r²SCAN": 460.0, "HSE06": 461.0, "PBEsol": 437.0, "RPBE": 448.0}, {"member": "P_N–Ga_i(+1)", "note": "In r²SCAN it lies in the gap between the host's phonon bands, from 342 to 538 cm⁻¹. The light atom with the largest share is P (68%), which is nearest to Ga at 2.23 Å and Ga at 2.25 Å. The defect has another mode, which lies higher and above the bands, but has no value here.", "r²SCAN": 482.0, "HSE06": 478.0, "PBEsol": 470.0, "RPBE": 480.0}, {"member": "P_N–Ga_i(+3)", "note": "In r²SCAN it lies in the gap between the host's phonon bands, from 342 to 538 cm⁻¹. The light atom with the largest share is P (73%), which is nearest to Ga at 2.23 Å and Ga at 2.25 Å.", "r²SCAN": 453.0, "HSE06": 451.0, "PBEsol": 439.0, "RPBE": 449.0}, {"member": "Ge_Ga–P_N(+1)", "note": "In r²SCAN it lies in the gap between the host's phonon bands, from 342 to 538 cm⁻¹. The light atom with the largest share is P (72%), which is nearest to Ge at 2.17 Å and Ga at 2.22 Å.", "r²SCAN": 500.0, "HSE06": 503.0, "PBEsol": 486.0, "RPBE": 495.0}, {"member": "As_N–P_N(+1)", "note": "In r²SCAN it lies in the gap between the host's phonon bands, from 342 to 538 cm⁻¹. The light atom with the largest share is P (76%), which is nearest to Ga at 2.21 Å and Ga at 2.22 Å.", "r²SCAN": 476.0, "HSE06": 474.0, "PBEsol": 464.0, "RPBE": 472.0}, {"member": "As_N–P_N(+2)", "note": "In r²SCAN it lies in the gap between the host's phonon bands, from 342 to 538 cm⁻¹. The light atom with the largest share is P (74%), which is nearest to Ga at 2.25 Å and Ga at 2.25 Å.", "r²SCAN": 462.0, "HSE06": 464.0, "PBEsol": 449.0, "RPBE": 457.0}, {"member": "As_N–P_N(0)", "note": "In r²SCAN it lies in the gap between the host's phonon bands, from 342 to 538 cm⁻¹. The light atom with the largest share is P (74%), which is nearest to Ga at 2.18 Å and Ga at 2.19 Å.", "r²SCAN": 494.0, "HSE06": 494.0, "PBEsol": 479.0, "RPBE": 488.0}], "agreement": {"margin": 10.0, "all methods": {"on_each_member's_sign": {"agree": 25, "disagree": 0}, "on_each_pair's_order": {"agree": 224, "disagree": 3, "too_close_to_tell": 73}}, "HSE06 against r²SCAN": {"on_each_member's_sign": {"agree": 25, "disagree": 0}, "on_each_pair's_order": {"agree": 237, "disagree": 0, "too_close_to_tell": 63}, "mean_difference": -1.96, "mean_absolute_difference_as_percent_of_the_mean_size": 1.1, "mean_absolute_difference_in_changes_between_members_as_percent_of_their_mean_size": 11.3}, "PBEsol against r²SCAN": {"on_each_member's_sign": {"agree": 25, "disagree": 0}, "on_each_pair's_order": {"agree": 230, "disagree": 0, "too_close_to_tell": 70}, "mean_difference": -15.0, "mean_absolute_difference_as_percent_of_the_mean_size": 3.1, "mean_absolute_difference_in_changes_between_members_as_percent_of_their_mean_size": 10.1}, "RPBE against r²SCAN": {"on_each_member's_sign": {"agree": 24, "disagree": 0}, "on_each_pair's_order": {"agree": 203, "disagree": 0, "too_close_to_tell": 73}, "mean_difference": -5.88, "mean_absolute_difference_as_percent_of_the_mean_size": 1.4, "mean_absolute_difference_in_changes_between_members_as_percent_of_their_mean_size": 12.3}}}]}